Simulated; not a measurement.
{"reaction": "Rh(acac) + HBr → RhH(acac)Br", "what": "Oxidative addition in the gas: the metal inserts into the Br–H bond of HBr.", "abbreviations": {"acac": "acetylacetonate, C5H7O2"}, "about": "One reaction of two uncharged molecules in the gas. The first is a precursor for atomic layer or chemical vapour deposition, a fragment of one or the product of its earlier exchanges, and the other a co-reactant, etchant, by-product or radical that it may meet. Such reactions run where doses overlap, and are only analogues of those on a surface. The reaction was listed by rule, so the same pair may react faster in another way, and its molecules may never have been made. Each is taken as a monomer, though some, such as BH3 and many of Al's, dimerise. Formulas show which atoms are joined, and no multiple bonds.", "method": {"program": "PySCF 2.15.1, in Gaussian basis sets with density fitting. Elements beyond Kr have scalar-relativistic core potentials, and lighter ones no relativity.", "search": "The learned potential OrbMol-v2 searched each molecule's shapes, conformers and spins. It sought the path from random guesses with the bonds half made, and by drawing the free molecules together, and followed each saddle down on both sides. Isomers of one complex are taken to interconvert freely.", "structures": "The lowest few forms of each molecule and the lowest path's saddles were relaxed in ωB97X-D3(BJ), in def2-TZVP with def2-SVP on C and H. So were that path's intermediates, and the reactants' complex and the deepest one where the potential binds them by over 34 kJ/mol, in one whole spin. That functional also gave the harmonic vibrations (by finite differences), the dipoles, the Mayer bond orders and the Hirshfeld charges, whose free atoms are spherical, spin-restricted Hartree–Fock ones.", "energies": "Single points on those structures in def2-TZVPD, with no counterpoise correction. ωB97M-V is the main method, and each molecule has the spin that is lowest in it. Open shells are unrestricted, and so is a singlet saddle, pair's complex or molecule with a partly filled d shell, where ωB97X-D3(BJ) finds that lower. Those states were tested for stability only in that functional, from which the others start. The d⁰ molecules of Cr, Ru and Os were tested too, unless a doubt says otherwise, but are taken as open shells only where all four functionals prefer that by 8 kJ/mol or more, since exact exchange favours it. Other singlet molecules are restricted and untested. r²SCAN has no exact exchange, and usually puts barriers too low. Spin–orbit coupling is left out, but for the levels of free O, OH and halogen atoms, which are from separate first-order PBE0 runs in our DFT code.", "CCSD(T)": "On restricted Hartree–Fock orbitals with a frozen core, in def2-TZVPP, plus MP2's change on going to def2-QZVPP. It isn't extrapolated to a complete basis. Transition metals' outer s and p shells, and the d shells of Ga to Br and In to I, are correlated in these valence bases with no counterpoise correction, which overbinds their saddles and complexes (by up to 26 kJ/mol, or 39%, in a few tests in MP2).", "thermal_terms": "Ideal gases at 1 bar, of rigid rotors with unscaled harmonic vibrations, each in one conformer. The entropy of modes under about 100 cm⁻¹ is damped by Grimme's formula. All the methods share these terms.", "rates": "Transition-state theory from the free reactants over each saddle, with Eckart's tunnelling. That is in series with their meeting, as hard spheres 5 Å across, and with the products' parting, by detailed balance with such a meeting (or for a single product, with its falling apart at kT/h). They're forward rates, in the limit of high pressure, with any complex in a steady state. An error of 10 kJ/mol changes one eightfold at 300 °C. The shared entropies' error can be tenfold too, and isn't in the spread."}, "known_errors": ["Against measurements on small molecules, ωB97M-V missed three of our five marks. Its reaction enthalpies are off by 7 kJ/mol on average (8%) in 27 cases with no transition metal, which passed, and by 20 (24%) in 14 with one, which missed. Its 16 rates of abstraction are off threefold on average, which passed. Its 12 other rates are off twentyfold, and their changes between like cases by 106%, which missed. The worst are its only two of transition metals: Ti(NMe2)4 with NH3 is ten million times too slow, for no known reason, and Fe(CO)4 with H2, which changes spin, 20,000 times too fast. Its 20 activation energies are off by 7 kJ/mol (42%), which missed. In that order CCSD(T), which lacks that Ti case, is off by 6%, 16%, elevenfold, eightfold and 21%. Four more cases have no calculated rate. Nearly all the rates are of silanes and germanes, and none is of Mo, W, Ru, Rh or Ir, nor of an exchange between centres, a silylation, an addition to an oxo or a transfer of O.", "In 47 random cases with a rate, most of them small, a separate search from other random starts gave one over ten times higher in 1 (2%), by 300,000 times, and over ten times lower in 2.", "DFT refines only the potential's lowest saddle for a stage, unless that fails. "], "molecules": {"Rh(acac)": {"spin": "triplet", "other_spins_over_it_kJ_mol": {"singlet, as one determinant that mixes spins (⟨S²⟩ is 0.48 in ωB97M-V), so the pure spin's gap can be twice this": {"ωB97M-V": 2.5, "PW6B95-D3(BJ)": -4.1, "PBE0-D3(BJ)": 1.7, "r²SCAN-D4": -6.0}}, "charges_e": ["Rh +0.36"], "dipole_D": 0.15, "symmetry_number": 2}, "HBr": {"spin": "singlet", "reacting_bonds": ["Br–H 1.42 Å, order 0.99"], "charges_e": ["Br -0.10"], "dipole_D": 0.95, "symmetry_number": 1}, "RhH(acac)Br": {"spin": "singlet", "reacting_bonds": ["Rh–Br 2.38 Å, order 0.96", "Rh–H 1.49 Å, order 0.96"], "charges_e": ["Rh +0.44"], "dipole_D": 7.01, "symmetry_number": 1}}, "the_parted_bond_in_the_product": "Br–H 2.79 Å, order 0.03", "reaction_enthalpy_at_298_K_kJ_mol": {"ωB97M-V": -163.1, "PW6B95-D3(BJ)": -174.9, "PBE0-D3(BJ)": -179.9, "r²SCAN-D4": -225.1, "CCSD(T)": -193.7, "range": "62.0 kJ/mol, 33% of their mean size", "signs": "agree"}, "of_which_zero_point_kJ_mol": 11.1, "reaction_entropy_at_298_K_J_mol_K": -155.9, "ωB97M-V_reaction_free_energy_at_1_bar_kJ_mol": {"100 °C": -104.5, "200 °C": -88.3, "300 °C": -72.1, "400 °C": -55.9}, "paths": [{"whole_spin": "singlet", "tries": 80, "path": "The lowest found. A lower one may exist.", "stages": [{"no_barrier": "On the potential the free reactants can fall together into the product with no barrier. ωB97X-D3(BJ) single points at 21 places on that approach, from +3 to -182 kJ/mol over those molecules in their lowest spins, show none over 4 kJ/mol, though one between two of them wouldn't show, and that functional and basis tend to bind more than ωB97M-V does."}]}, {"whole_spin": "triplet", "tries": 88, "path": "The lowest found. A lower one may exist.", "stages": [{"saddle_between": "the reactants' complex and the product, by descents in DFT", "imaginary_mode_cm-1": "388i", "enthalpy_over_the_free_reactants_at_298_K_kJ_mol": {"ωB97M-V": -35.1, "PW6B95-D3(BJ)": -35.6, "PBE0-D3(BJ)": -38.1, "r²SCAN-D4": -48.0, "range": "12.9 kJ/mol, 33% of their mean size", "signs": "agree"}, "of_which_zero_point_kJ_mol": 0.3, "entropy_at_298_K_J_mol_K": -115.5, "parting": ["Br–H 1.44 Å, order 0.91"], "forming": ["Rh–Br 2.70 Å, order 0.35", "Rh–H 2.39 Å, order 0.04"], "charge_on_the_first_reactants_atoms_e": -0.13, "spin_on_them": 1.95, "structure_Å": "Rh 0.00 0.00 0.00; C 2.19 1.75 -3.37; H 3.12 1.99 -2.83; H 2.43 1.35 -4.36; H 1.63 2.69 -3.48; C 1.36 0.79 -2.53; O 1.13 1.19 -1.35; C 0.92 -0.41 -3.14; H 1.24 -0.55 -4.17; C 0.08 -1.42 -2.61; C -0.29 -2.57 -3.53; H -1.39 -2.58 -3.66; H 0.19 -2.52 -4.51; H -0.02 -3.52 -3.04; O -0.41 -1.49 -1.45; Br 1.77 -1.02 1.76; H 2.09 -1.11 0.37"}], "lowest_complexes_found": [{"what": "the reactants' complex", "enthalpy_over_the_free_reactants_at_298_K_kJ_mol": {"ωB97M-V": -60.7, "PW6B95-D3(BJ)": -61.0, "PBE0-D3(BJ)": -64.3, "r²SCAN-D4": -74.4, "range": "13.7 kJ/mol, 21% of their mean size", "signs": "agree"}, "entropy_at_298_K_J_mol_K": -131.3, "parting": ["Br–H 1.44 Å, order 0.92"], "forming": ["Rh–Br 2.55 Å, order 0.45", "Rh–H 2.80 Å, order 0.00"], "charge_on_the_first_reactants_atoms_e": -0.14, "spin_on_them": 1.97}]}], "rates": {"whole_spin": "singlet", "no_saddle": "The methods enter only by the reaction's free energy, so their agreement says nothing of the rate's error.", "°C": [100, 200, 300, 400], "log10_rate_constant_cm3_per_molecule_and_s": {"hard spheres": [-9.5, -9.5, -9.4, -9.4]}, "ωB97M-V_log10_chance_per_collision": [0.0, 0.0, 0.0, 0.0], "ωB97M-V_limited_at_300_°C_by": "the reactants' meeting, so this is only a ceiling, and the need to line up can make the real rate far lower"}, "doubts": ["A single product has to lose its energy in collisions, so at a reactor's low pressure the rate can be far lower, or the product may fall apart in another way.", "Some of these results are doubtful; see the notes after them."], "notes_on_the_results": {"doubts": ["Rh(acac) is lower as a singlet in PW6B95-D3(BJ) (4 kJ/mol) and r²SCAN-D4 (6 kJ/mol), but every method's values are for the triplet.", "The rate is the singlet path's, which the reactants in their lowest spins can reach only by a change of spin. That crossing wasn't calculated, and can make it far slower."]}, "run_times": ["search over shapes, conformers and spins, with the learned potential OrbMol-v2, 3 runs (2 to 17 atoms): 14 to 66 s each on 4 vCPUs (AMD EPYC, Intel Xeon).", "ωB97X-D3(BJ) relaxations and vibrations, and single points in four functionals, in PySCF, 2 runs (15 to 17 atoms): 2,084 to 2,688 s each on 8 vCPUs (AMD EPYC).", "ωB97X-D3(BJ) relaxations and vibrations, and single points in four functionals, in PySCF (2 atoms): 10 s on 4 vCPUs (AMD EPYC).", "search for a reaction's path, with the learned potential OrbMol-v2, 2 runs (17 atoms): 331 to 417 s each on 16 vCPUs (AMD EPYC, Intel Xeon).", "ωB97X-D3(BJ) single points along a path, in PySCF (17 atoms): 2,455 s on 8 vCPUs (AMD EPYC).", "ωB97X-D3(BJ) single points along a path, and a saddle search from its top, in PySCF (17 atoms): 7,559 s on 8 vCPUs (AMD EPYC).", "ωB97X-D3(BJ) relaxation of a complex, its vibrations, and single points in four functionals, in PySCF (17 atoms): 6,200 s on 8 vCPUs (AMD EPYC).", "CCSD(T) in a triple-zeta basis, and MP2 in that and a quadruple-zeta one, in PySCF, 2 runs (15 to 17 atoms): 14,979 to 16,687 s each on 32 vCPUs (AMD EPYC, Intel Xeon).", "CCSD(T) in a triple-zeta basis, and MP2 in that and a quadruple-zeta one, in PySCF (2 atoms): 6 s on 4 vCPUs (AMD EPYC)."]}